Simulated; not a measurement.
{"material": "Cmc2₁ Ca₃Ti₂O₇(100) on Pnma Ca₂GeO₄(010)", "family": "junctions of semiconductors and insulators", "design": {"substrate": "Ca2GeO4", "film": "Ca3Ti2O7", "fit": 1}, "method": "One abrupt interface between two stoichiometric slabs in vacuum, at 0 K, with the film strained to the substrate. Indices are on the axes of each space group's standard setting. Each crystal was relaxed beforehand in r²SCAN+rVV10 in VASP. The learned potential PET-MAD ranked its faces and endings, and with D3 chose the arrangement, and but for magnetic metals and some other magnets set the film's thinning and inner displacements and each slab's far face, which DFT holds as they are. r²SCAN+rVV10 in our DFT code (PAW, 480 eV, dipole correction) relaxed up to 6 Å on each side of the interface, and the same atoms of each slab alone, for up to three pairs of endings. The values are those of the pair with the highest work of separation less the cost of its two cuts, which is the potential's less what the bare slabs gain in DFT. Band edges are those of the unstrained bulk crystals in HSE06, plus any spin–orbit shift from r²SCAN in VASP, lined up by the atoms' potentials in each slab's middle, and followed to the interface along any field there.", "check_against_measurements": {"summary": "The valence offsets were compared with published measurements on 103 pairs, whatever face was measured, and the conduction offsets on 40, many of them derived from measured gaps. They were 0.91 and 0.93 eV off (root mean square). Half of the valence offsets were within 0.38 eV, but 19 missed by over 1 eV, and the worst by 3.9 eV. Sorted afterwards, those with a face that is said to be made neutral by a partly filled plane, or with a warning of a field, did no better than predicting no change, and those with a gap of over 6 eV were about 1.2 eV off. The work and the dipole are unchecked. About a fifth of the library was added after this comparison: most of its magnets, ordered alloys and semimetals, every crystal of over 24 atoms, and those with Pr, Nd or a noble gas.", "properties": {"valence offset": {"bar": "missed, with a mean error in a change of 0.92 eV, against a bar of 0.35 and 1.76 for predicting no change", "least_change_taken_as_resolved": "0.95 eV"}, "conduction offset": {"bar": "missed, with a mean error in a change of 0.70 eV, against a bar of 0.35 and 1.42 for predicting no change", "least_change_taken_as_resolved": "0.95 eV"}}}, "known_limit": "Our DFT code often warns that a k-mesh, which is shifted off Γ, lacks the crystal's symmetry. For 107 bulk crystals with that warning, the HSE06 gaps were within 0.1 eV of VASP's. Its effect on the slabs is untested.", "warnings": ["Only those faces of Ca₂GeO₄ that have small cells were tried, so it may have one of lower energy.", "Nothing tests how far the two crystals would react in time, or whether this interface could be grown. Other faces, endings or oxygen contents can give very different values."], "caution": "Some of these results are doubtful; see the notes after them.", "substrate": {"formula": "Ca2GeO4", "space_group": "Pnma", "lattice_lengths_A": [11.354, 6.769, 5.237], "face": "(010)", "cells_in_the_ending": 1, "outer_planes_before_relaxing": "CaO₂, Ca₂Ge₂O₄ at 1.7 Å (the cut goes through a plane of Ca₂O₄, and leaves it partly filled, with CaO₂)", "on_the_relaxed_bare_face": "each element's outermost atom lies at a depth of 0.0 Å for O, 0.0 Å for Ca and 1.4 Å for Ge", "hse06_gap_eV": 5.45, "r2scan_rvv10_gap_without_spin_orbit_coupling_eV": 4.23, "spin_orbit_coupling_included": true, "bare_ionisation_energy_eV": 6.72, "bare_electron_affinity_eV": 1.27}, "film": {"formula": "Ca3Ti2O7", "space_group": "Cmc2_1", "lattice_lengths_A": [19.41, 5.4, 5.436], "face": "(100)", "cells_in_the_ending": 1, "outer_planes_before_relaxing": "Ca₂O₂, Ti₂O₂ at 1.8 Å, O₂ at 2.2 Å", "on_the_relaxed_bare_face": "each element's outermost atom lies at a depth of 0.0 Å for O, 0.2 Å for Ca and 1.8 Å for Ti", "note": "The lattice lengths are the unstrained crystal's, and the bare levels the strained film's.", "hse06_gap_eV": 4.03, "r2scan_rvv10_gap_without_spin_orbit_coupling_eV": 2.87, "spin_orbit_coupling_included": false, "bare_ionisation_energy_eV": 5.3, "bare_electron_affinity_eV": 1.27}, "fit": "2 cells of Ca₃Ti₂O₇(100) on 1 of Ca₂GeO₄(010), with [010] along [001], in 59.5 Å² and 180 atoms; the film is strained by +4.4% and −3.0% in the plane and −0.2% along its normal", "values": {"valence_offset_eV": 1.39, "conduction_offset_eV": -0.03, "work_of_separation_J_per_m2": 1.03, "shortest_distance_across_A": 2.11, "interface_dipole_eV": -0.03, "alignment": "between types I and II, as the two conduction edges are nearly level"}, "standard_errors": {}, "definitions": {"valence_offset_eV": "The film's valence edge less the substrate's.", "conduction_offset_eV": "The film's conduction edge less the substrate's.", "work_of_separation_J_per_m2": "The energy to part the interface into two relaxed slabs, with the film still strained.", "shortest_distance_across_A": "The shortest distance between an atom of the substrate and one of the film.", "interface_dipole_eV": "How far joining raises the film's levels against the substrate's, from where a common vacuum level puts them."}, "search": ["the learned potential PET-MAD, with D3's dispersion, relaxed 32 placings, and has a work of separation of 1.13 J/m² for this one", "Ca₂GeO₄ ends, before relaxing and in one cell of its face, in CaO₂, Ca₂Ge₂O₄ at 1.7 Å (the cut goes through a plane of Ca₂O₄, and leaves it partly filled, with CaO₂)", "Ca₃Ti₂O₇ ends, before relaxing and in one cell of its face, in Ca₂O₂, Ti₂O₂ at 1.8 Å, O₂ at 2.2 Å"], "other_endings": [], "bonding": "shortest distance across 2.11 Å (O–Ca, the film's atom first); contacts within 1.17 times their covalent radii and 0.7 Å of both atoms' shortest: O–Ca 5.0 per nm² at 2.11–2.56 Å, Ca–O 5.0 per nm² at 2.29–2.47 Å, Ca–Ca 1.7 per nm² at 3.52 Å", "structure": {"cell_A": [[5.237, 0.0, 0.0], [0.0, 11.354, 0.0], [0.0, 0.0, 51.84]], "symbols": "Ca O O Ca Ca Ge Ge O O O O O O Ca Ca O O Ca Ca Ge Ge O O O O O O Ca Ca O O Ca Ca Ge Ge O O O O O O Ca Ca O O Ca Ca Ge Ge O O O O O O Ca Ca O O Ca Ca Ge Ge O O O O O O Ca Ca O O Ca Ca Ge Ge O O O O O O Ca O O Ca Ca O O Ti Ti O O Ca Ca O O O O Ti Ti O O Ca Ca O O O O Ca Ca O O Ti Ti O O Ca Ca O O O O Ti Ti O O Ca Ca O O O O Ca Ca O O Ti Ti O O Ca Ca O O O O Ti Ti O O Ca Ca O O O O Ca Ca O O Ti Ti O O Ca Ca O O O O Ti Ti O O Ca Ca O O", "substrate_atoms": 84, "positions_from_the_learned_potential_A": [[4.99, 0.56, 6.72], [4.71, 2.89, 7.13], [3.81, 9.83, 6.67], [2.7, 2.63, 8.49], [5.11, 8.16, 8.09], [5.04, 4.38, 8.09], [2.89, 10.29, 8.08], [3.56, 0.56, 8.35], [4.4, 6.03, 7.88], [1.52, 4.49, 8.25], [1.13, 10.41, 7.97], [3.62, 9.38, 9.42], [4.14, 3.94, 9.6], [2.71, 5.81, 9.58], [5.2, 11.23, 9.88], [1.4, 1.78, 10.13], [1.08, 7.64, 10.05], [2.65, 8.81, 11.51], [5.23, 3.23, 11.48], [0.38, 6.78, 11.44], [2.24, 1.06, 11.5], [1.51, 10.79, 11.51], [1.18, 5.2, 11.42], [3.87, 6.77, 11.45], [3.98, 1.03, 11.48], [1.13, 7.54, 12.87], [1.49, 1.86, 12.87], [0.0, 0.0, 13.16], [2.62, 5.68, 13.16], [4.11, 3.81, 13.46], [3.75, 9.49, 13.46], [2.58, 2.51, 14.86], [0.04, 8.18, 14.86], [4.88, 4.58, 14.86], [2.98, 10.26, 14.86], [3.73, 0.53, 14.86], [4.13, 6.2, 14.86], [1.39, 4.62, 14.86], [1.23, 10.3, 14.86], [3.75, 9.49, 16.26], [4.11, 3.81, 16.26], [2.62, 5.68, 16.55], [0.0, 0.0, 16.55], [1.49, 1.86, 16.84], [1.13, 7.54, 16.84], [2.66, 8.85, 18.24], [5.2, 3.17, 18.24], [0.36, 6.77, 18.24], [2.26, 1.09, 18.24], [1.51, 10.83, 18.24], [1.11, 5.15, 18.24], [3.85, 6.73, 18.24], [4.0, 1.05, 18.24], [1.13, 7.54, 19.64], [1.49, 1.86, 19.64], [0.0, 0.0, 19.93], [2.62, 5.68, 19.93], [4.11, 3.81, 20.23], [3.75, 9.49, 20.23], [2.59, 2.44, 21.64], [0.03, 8.2, 21.54], [4.88, 4.59, 21.59], [3.01, 10.28, 21.64], [3.81, 0.51, 21.7], [4.14, 6.21, 21.61], [1.38, 4.57, 21.63], [1.27, 10.3, 21.71], [3.79, 9.47, 23.03], [4.08, 3.83, 22.98], [2.61, 5.63, 23.27], [0.02, 11.3, 23.55], [1.54, 1.71, 23.63], [1.12, 7.5, 23.45], [2.54, 8.82, 24.77], [0.06, 3.16, 24.76], [0.31, 6.78, 24.85], [2.33, 1.17, 25.17], [1.75, 10.86, 25.39], [1.1, 5.19, 24.99], [3.8, 6.76, 24.92], [4.07, 1.25, 25.12], [1.02, 7.65, 26.19], [1.49, 2.29, 26.25], [2.59, 5.95, 26.74], [0.32, 1.59, 45.17], [2.22, 4.44, 45.17], [0.01, 3.88, 44.97], [2.53, 1.04, 44.97], [4.15, 11.11, 43.59], [3.62, 2.6, 43.59], [5.2, 1.33, 43.33], [2.58, 4.17, 43.33], [1.01, 3.14, 43.0], [1.53, 0.31, 43.0], [2.53, 1.73, 41.38], [0.01, 4.56, 41.38], [2.97, 4.16, 41.39], [4.81, 1.32, 41.39], [1.5, 0.27, 39.79], [1.04, 3.11, 39.79], [2.57, 4.18, 39.47], [5.2, 1.34, 39.47], [3.65, 2.64, 39.21], [4.12, 11.15, 39.21], [2.58, 1.1, 37.76], [5.19, 3.94, 37.76], [2.24, 4.41, 37.58], [0.3, 1.58, 37.58], [2.91, 1.57, 35.54], [4.85, 4.41, 35.54], [2.57, 3.94, 35.36], [5.2, 1.1, 35.36], [1.5, 11.15, 33.9], [1.03, 2.64, 33.9], [2.59, 1.34, 33.65], [5.19, 4.18, 33.65], [3.65, 3.11, 33.34], [4.11, 0.27, 33.33], [5.15, 1.79, 31.69], [2.62, 4.51, 31.71], [0.32, 4.18, 31.64], [2.17, 1.4, 31.76], [4.09, 0.19, 30.33], [3.58, 3.13, 30.06], [5.06, 4.22, 29.61], [2.64, 1.24, 29.86], [0.89, 2.62, 29.36], [1.48, 11.15, 29.63], [0.07, 0.94, 27.74], [2.47, 3.4, 28.0], [4.42, 4.6, 27.82], [3.12, 1.25, 28.08], [0.32, 7.27, 45.17], [2.22, 10.11, 45.17], [0.01, 9.56, 44.97], [2.53, 6.72, 44.97], [4.15, 5.44, 43.59], [3.62, 8.28, 43.59], [5.2, 7.01, 43.33], [2.58, 9.84, 43.33], [1.01, 8.82, 43.0], [1.53, 5.98, 43.0], [2.53, 7.4, 41.38], [0.01, 10.24, 41.38], [2.97, 9.84, 41.39], [4.81, 7.0, 41.39], [1.5, 5.95, 39.79], [1.04, 8.79, 39.79], [2.57, 9.85, 39.47], [5.2, 7.01, 39.47], [3.65, 8.31, 39.21], [4.12, 5.48, 39.21], [2.58, 6.78, 37.76], [5.19, 9.62, 37.76], [2.24, 10.09, 37.58], [0.3, 7.25, 37.58], [2.91, 7.25, 35.54], [4.85, 10.09, 35.54], [2.57, 9.62, 35.36], [5.2, 6.78, 35.36], [1.5, 5.48, 33.9], [1.03, 8.31, 33.9], [2.59, 7.02, 33.65], [5.19, 9.86, 33.65], [3.65, 8.79, 33.34], [4.11, 5.95, 33.33], [5.14, 7.41, 31.75], [2.62, 10.22, 31.78], [0.38, 9.82, 31.8], [2.16, 6.9, 31.7], [4.15, 6.0, 30.11], [3.68, 8.78, 30.25], [5.15, 9.91, 29.87], [2.59, 7.07, 29.82], [1.09, 8.36, 29.66], [1.56, 5.53, 29.08], [5.21, 7.11, 28.2], [2.55, 9.78, 28.13], [4.83, 10.06, 28.05], [3.07, 7.58, 28.0]], "relaxed_positions_A": [[4.99, 0.56, 6.72], [4.71, 2.89, 7.13], [3.81, 9.83, 6.67], [2.7, 2.63, 8.49], [5.11, 8.16, 8.09], [5.04, 4.38, 8.09], [2.89, 10.29, 8.08], [3.56, 0.56, 8.35], [4.4, 6.03, 7.88], [1.52, 4.49, 8.25], [1.13, 10.41, 7.97], [3.62, 9.38, 9.42], [4.14, 3.94, 9.6], [2.71, 5.81, 9.58], [5.2, 11.23, 9.88], [1.4, 1.78, 10.13], [1.08, 7.64, 10.05], [2.65, 8.81, 11.51], [5.23, 3.23, 11.48], [0.38, 6.78, 11.44], [2.24, 1.06, 11.5], [1.51, 10.79, 11.51], [1.18, 5.2, 11.42], [3.87, 6.77, 11.45], [3.98, 1.03, 11.48], [1.13, 7.54, 12.87], [1.49, 1.86, 12.87], [0.0, 0.0, 13.16], [2.62, 5.68, 13.16], [4.11, 3.81, 13.46], [3.75, 9.49, 13.46], [2.58, 2.51, 14.86], [0.04, 8.18, 14.86], [4.88, 4.58, 14.86], [2.98, 10.26, 14.86], [3.73, 0.53, 14.86], [4.13, 6.2, 14.86], [1.39, 4.62, 14.86], [1.23, 10.3, 14.86], [3.75, 9.49, 16.26], [4.11, 3.81, 16.26], [2.62, 5.68, 16.55], [0.0, 0.0, 16.55], [1.49, 1.86, 16.84], [1.13, 7.54, 16.84], [2.66, 8.85, 18.24], [5.2, 3.17, 18.24], [0.36, 6.77, 18.24], [2.26, 1.09, 18.24], [1.51, 10.83, 18.24], [1.11, 5.15, 18.24], [3.85, 6.73, 18.24], [4.0, 1.05, 18.24], [1.13, 7.54, 19.64], [1.49, 1.86, 19.64], [0.0, 0.0, 19.93], [2.62, 5.68, 19.93], [4.11, 3.81, 20.23], [3.75, 9.49, 20.23], [2.58, 2.45, 21.66], [0.03, 8.2, 21.56], [4.88, 4.59, 21.59], [3.01, 10.28, 21.64], [3.8, 0.51, 21.68], [4.13, 6.21, 21.6], [1.38, 4.59, 21.62], [1.26, 10.31, 21.69], [3.78, 9.47, 23.02], [4.09, 3.83, 22.98], [2.61, 5.64, 23.27], [0.01, 11.31, 23.56], [1.51, 1.73, 23.62], [1.13, 7.5, 23.44], [2.54, 8.82, 24.78], [0.03, 3.18, 24.82], [0.32, 6.76, 24.84], [2.31, 1.17, 25.15], [1.73, 10.86, 25.35], [1.11, 5.18, 24.97], [3.81, 6.75, 24.9], [4.04, 1.25, 25.09], [1.02, 7.64, 26.18], [1.48, 2.28, 26.26], [2.61, 5.94, 26.75], [0.33, 1.59, 45.17], [2.24, 4.43, 45.17], [0.03, 3.88, 44.97], [2.55, 1.04, 44.97], [4.17, 11.11, 43.59], [3.64, 2.6, 43.6], [5.22, 1.33, 43.33], [2.6, 4.16, 43.33], [1.02, 3.14, 43.0], [1.54, 0.3, 43.0], [2.54, 1.72, 41.38], [0.03, 4.56, 41.38], [2.98, 4.16, 41.39], [4.82, 1.32, 41.39], [1.51, 0.27, 39.79], [1.05, 3.11, 39.79], [2.58, 4.17, 39.47], [5.22, 1.33, 39.47], [3.67, 2.63, 39.22], [4.14, 11.15, 39.22], [2.6, 1.1, 37.76], [5.2, 3.94, 37.76], [2.25, 4.41, 37.58], [0.31, 1.57, 37.58], [2.93, 1.57, 35.54], [4.87, 4.41, 35.54], [2.58, 3.94, 35.36], [5.22, 1.1, 35.36], [1.52, 11.15, 33.91], [1.05, 2.63, 33.91], [2.6, 1.34, 33.65], [5.21, 4.18, 33.65], [3.67, 3.11, 33.34], [4.13, 0.27, 33.34], [5.17, 1.79, 31.7], [2.64, 4.51, 31.71], [0.33, 4.19, 31.62], [2.18, 1.4, 31.76], [4.11, 0.2, 30.33], [3.6, 3.13, 30.04], [5.08, 4.23, 29.61], [2.65, 1.24, 29.87], [0.9, 2.62, 29.36], [1.49, 11.14, 29.65], [0.09, 0.93, 27.79], [2.49, 3.38, 28.0], [4.42, 4.6, 27.78], [3.11, 1.22, 28.08], [0.33, 7.27, 45.17], [2.24, 10.11, 45.17], [0.03, 9.55, 44.97], [2.55, 6.71, 44.97], [4.17, 5.43, 43.59], [3.64, 8.27, 43.6], [5.22, 7.0, 43.33], [2.6, 9.84, 43.33], [1.02, 8.82, 43.0], [1.54, 5.98, 43.0], [2.54, 7.4, 41.38], [0.03, 10.24, 41.38], [2.98, 9.83, 41.39], [4.82, 7.0, 41.39], [1.51, 5.95, 39.79], [1.05, 8.79, 39.79], [2.58, 9.85, 39.47], [5.22, 7.01, 39.47], [3.67, 8.31, 39.22], [4.14, 5.47, 39.22], [2.6, 6.77, 37.76], [5.2, 9.61, 37.76], [2.25, 10.09, 37.58], [0.31, 7.25, 37.58], [2.93, 7.25, 35.54], [4.87, 10.08, 35.54], [2.58, 9.62, 35.36], [5.22, 6.78, 35.36], [1.52, 5.47, 33.91], [1.05, 8.31, 33.91], [2.6, 7.02, 33.65], [5.21, 9.85, 33.65], [3.67, 8.78, 33.34], [4.13, 5.94, 33.34], [5.15, 7.4, 31.75], [2.64, 10.22, 31.8], [0.4, 9.82, 31.8], [2.18, 6.89, 31.69], [4.17, 6.01, 30.1], [3.69, 8.78, 30.24], [5.17, 9.9, 29.88], [2.6, 7.07, 29.81], [1.1, 8.34, 29.67], [1.58, 5.53, 29.05], [5.22, 7.13, 28.19], [2.59, 9.79, 28.16], [4.87, 10.04, 28.05], [3.07, 7.58, 27.99]], "largest_force_eV_per_A": 0.038}, "notes_on_the_results": {"warnings": ["Ca₂GeO₄'s bare levels, and so the dipole, are those of its partly filled plane, and may be far from a real surface's. So may the line-up, where the crystals hardly bond."]}, "run_times": ["structure search with the learned potential PET-MAD and D3 (180 atoms): 612 s on 16 vCPUs (AMD EPYC).", "r²SCAN+rVV10 potentials and edges of a bulk crystal in our DFT code, 2 runs (24 to 28 atoms): 8 to 9 s each on 16 vCPUs (AMD EPYC).", "HSE06 band edges of a bulk crystal in our DFT code, 2 runs (24 to 28 atoms): 19 to 22 s each on 60 vCPUs (AMD EPYC).", "r²SCAN+rVV10 relaxation of a slab in our DFT code, 3 runs (84 to 180 atoms): 79 to 843 s each on 16 vCPUs (AMD EPYC, Intel Xeon).", "r²SCAN+rVV10 single point of a slab in our DFT code, 3 runs (84 to 180 atoms): 49 to 366 s each on 16 vCPUs (Intel Xeon)."]}